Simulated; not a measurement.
{"formula": "Fr3P2", "space_group": "C2/c", "property": "plasma frequency and Fermi velocity", "method": {"name": "r²SCAN+rVV10", "program": "The DFT code and BoltzTraP2 26.3.1", "known_error": "In our tests on 28 metals, its plasma frequencies missed the measured ones by 13% in the median and were mostly too high, most of all in the magnets Fe and FeSn, at 1.7 and 2.6 times the measured."}, "notes": ["BoltzTraP2 interpolated the bands from 1145 irreducible k-points. The sums over the Fermi surface are at 300 K, without spin–orbit coupling. The plasma frequency is Drude's, unscreened. All electrons are taken to have one mean free path λ, which isn't calculated. Correlations that make electrons heavier are left out.", "These are the figures of the magnetic order that is given, and can change much with that order.", "The remaining notes are on the crystal's structure and ground state.", "Nearly all the compounds of Fr from which the hull is built are copies of like elements' compounds, so a missing competing phase is likelier than usual."], "caution": "The crystal's structure or ground state is in some doubt; see the notes after the results.", "structure": {"cell": {"a": 9.258, "b": 9.531, "c": 9.301, "beta": 104.55}, "sites": [["Fr", "4e", 0, 0.1766, 0.25], ["Fr", "8f", 0.2044, 0.4589, 0.9724], ["P", "8f", 0.0763, 0.1982, 0.6797]], "relaxed_in": "r²SCAN+rVV10", "starting_structure": "a guess, made by putting other elements into a structure that a learned potential had relaxed, and scaling its cell"}, "values": {"plasma_frequency_eV": 0.99, "rms_fermi_velocity_1e5_m_per_s": 1.8, "resistivity_times_mean_free_path_1e-16_ohm_m2": 99.7, "lowest_plasma_frequency_eV": 0.78, "highest_plasma_frequency_eV": 1.31, "resistivity_times_mean_free_path_along_best_axis_1e-16_ohm_m2": 62.7, "resistivity_times_mean_free_path_along_worst_axis_1e-16_ohm_m2": 145, "spin_polarisation_of_current_percent": -100}, "ground_state": {"method": "r²SCAN+rVV10", "program": "dft", "energy_above_hull_meV_per_atom": 5, "magnetic_order": "ferromagnetic", "kind_of_order_is_decided_in_this_method": false}, "notes_on_the_results": {"notes": ["The plasma frequency is 1.31 eV at 7° from c, 0.79 at 7° from the normal to the bc plane and 0.78 along b, with a root mean square of 0.99.", "The resistivity times λ is 62.7 × 10⁻¹⁶ Ω m² at 5° from c, 139 along b and 145 at 5° from the normal to the bc plane, with a harmonic mean of 99.7.", "The mean plasma frequency is 0.00 eV for the majority spin and 0.99 eV for the minority spin, which add in squares. In these sums the two spins have 0.00 and 0.46 states per eV and atom. With one relaxation time, the current's spin polarisation is 100%, in favour of the minority spin.", "The remaining notes are on the crystal's structure and ground state.", "DFT often gives a metal weak moments that the real one lacks, so this one's may not be real."]}, "run_times": {"this_property": ["r²SCAN+rVV10 single point with band energies, 7 runs (10 atoms, 256 k-points, spin-polarised): from 92 s (bands at 160 k-points) to 6.1 min (bands at 1,145 k-points) on 16 vCPUs (Intel Xeon), summing to 22 min.", "BoltzTraP2, band interpolation and Boltzmann transport, 4 runs (10 atoms): from 4 s (6 bands, 60 irreducible k-points) to 6 s (7 bands, 1,145 irreducible k-points) on 4 vCPUs, summing to 18 s.", "Together these used 6.0 vCPU-hours."]}}